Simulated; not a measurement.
{"material": "Fm-3m Ir₂P(111) on Fm-3m SrTe(100)", "family": "metals on semiconductors and insulators", "design": {"substrate": "SrTe", "film": "Ir2P", "fit": 1}, "method": "One abrupt interface between two stoichiometric slabs in vacuum, at 0 K, with the film strained to the substrate. Indices are on the axes of each space group's standard setting. Each crystal was relaxed beforehand in r²SCAN+rVV10 in VASP. The learned potential PET-MAD ranked its faces and endings, and with D3 chose the arrangement, and but for magnetic metals and some other magnets set the film's thinning and inner displacements and each slab's far face, which DFT holds as they are. r²SCAN+rVV10 in our DFT code (PAW, 480 eV, dipole correction) relaxed up to 6 Å on each side of the interface, and the same atoms of each slab alone, for up to three pairs of endings. The values are those of the pair with the highest work of separation less the cost of its two cuts, which is the potential's less what the bare slabs gain in DFT. Band edges are those of the unstrained bulk crystals in HSE06, plus any spin–orbit shift from r²SCAN in VASP, lined up by the atoms' potentials in each slab's middle, and followed to the interface along any field there.", "check_against_measurements": {"summary": "The barriers were compared with published measurements on 249 pairs, whatever face was measured and with a pair's two barriers related by its measured gap, and were 0.45 eV off for electrons and 0.53 for holes (root mean square), with the largest misses on wide gaps. Their differences between two substrates under one metal beat predicting none, though for electrons only narrowly without the gaps of over 5 eV, but those between two metals on one substrate didn't: they were 0.44 eV off against 0.38, though 70% of those measured at 0.2 eV or more had the right sign. The works were compared with those of 62 pairs, mostly from liquid drops on ceramics or glass and then raised by 28% (the median by which the solid metals' calculated surface energies exceed their liquids' measured surface tensions), and were 0.76 J/m² too high on average, most of all on nitrides, SiC and diamond, and their differences were worse than predicting none (1.04 against 0.54 J/m²). The dipole is unchecked. Where two metals' barriers were calculated to differ by 0.65 eV or more, the measured difference was typically a third of that, so a ranking of metals is the calculation's, and may not hold in real contacts. The 25 electron barriers that were calculated at 0.6 eV or less, with 1.5 eV or more for holes, were 0.5 eV too low on average. About a fifth of the library was added after this comparison: most of its magnets, ordered alloys and semimetals, every crystal of over 24 atoms, and those with Pr, Nd or a noble gas. Eleven electron barriers with those metals, seven of them Cr's, were then 0.77 eV off, or 0.43 without Cr on BN, which was 2.2 eV too low. Three more were stopped unfinished.", "properties": {"electron barrier": {"bar": "missed, with an error in a change of substrate of 0.63 eV, against a bar of 0.40 and 1.31 for predicting no change", "least_change_taken_as_resolved": "0.65 eV"}, "hole barrier": {"bar": "missed, with an error in a change of substrate of 0.80 eV, against a bar of 0.40 and 1.71 for predicting no change", "least_change_taken_as_resolved": "0.8 eV"}}, "failed": {"a barrier's change between two metals on one substrate": "an error of 0.44 eV, against a bar of 0.40 and 0.38 for predicting no change", "work of separation": "an error in a change of 1.04 J/m², against a bar of 0.45 and 0.54 for predicting no change"}}, "known_limit": "Against measurements of liquid metals on crystals with a gap, this method's works of separation did worse than predicting no change. They are those of ideal, clean faces, and can be many times the measured ones, above all on diamond, SiC and nitrides. Our DFT code often warns that a k-mesh, which is shifted off Γ, lacks the crystal's symmetry. For 107 bulk crystals with that warning, the HSE06 gaps were within 0.1 eV of VASP's. Its effect on the slabs is untested.", "warnings": ["Nothing tests how far the two crystals would react in time, or whether this interface could be grown. Other faces, endings or oxygen contents can give very different values."], "substrate": {"formula": "SrTe", "space_group": "Fm-3m", "lattice_lengths_A": [6.679, 6.679, 6.679], "face": "(100)", "cells_in_the_ending": 1, "outer_planes_before_relaxing": "SrTe, SrTe at 3.3 Å", "on_the_relaxed_bare_face": "each element's outermost atom lies at a depth of 0.0 Å for Te and 0.1 Å for Sr", "hse06_gap_eV": 2.2, "r2scan_rvv10_gap_without_spin_orbit_coupling_eV": 2.1, "spin_orbit_coupling_included": true, "bare_ionisation_energy_eV": 4.61, "bare_electron_affinity_eV": 2.42}, "film": {"formula": "Ir2P", "space_group": "Fm-3m", "lattice_lengths_A": [5.531, 5.531, 5.531], "face": "(111)", "cells_in_the_ending": 1, "outer_planes_before_relaxing": "Ir, P at 0.8 Å, Ir at 1.6 Å", "on_the_relaxed_bare_face": "each element's outermost atom lies at a depth of 0.0 Å for Ir and 0.7 Å for P", "note": "The lattice lengths are the unstrained crystal's, and the bare levels the strained film's.", "bare_work_function_eV": 5.07}, "fit": "5 cells of Ir₂P(111) on 3 of SrTe(100), with [1-21] along [001], in 66.9 Å² and 96 atoms; the film is strained by +2.5% and −1.4% in the plane and −0.5% along its normal", "values": {"electron_barrier_eV": 0.95, "hole_barrier_eV": 1.24, "work_of_separation_J_per_m2": 1.24, "shortest_distance_across_A": 2.7, "interface_dipole_eV": 1.7}, "standard_errors": {}, "definitions": {"electron_barrier_eV": "The substrate's conduction edge less the Fermi level.", "hole_barrier_eV": "The Fermi level less the substrate's valence edge.", "work_of_separation_J_per_m2": "The energy to part the interface into two relaxed slabs, with the film still strained.", "shortest_distance_across_A": "The shortest distance between an atom of the substrate and one of the film.", "interface_dipole_eV": "How far joining raises the film's levels against the substrate's, from where a common vacuum level puts them."}, "search": ["the learned potential PET-MAD, with D3's dispersion, relaxed 32 placings, and has a work of separation of 1.38 J/m² for this one", "SrTe ends, before relaxing and in one cell of its face, in SrTe, SrTe at 3.3 Å", "Ir₂P ends, before relaxing and in one cell of its face, in Ir, P at 0.8 Å, Ir at 1.6 Å"], "other_endings": [], "bonding": "shortest distance across 2.70 Å (Ir–Te, the film's atom first); contacts within 1.17 times their covalent radii and 0.7 Å of both atoms' shortest: Ir–Te 6.0 per nm² at 2.70–2.93 Å, Ir–Sr 4.5 per nm² at 2.89–3.05 Å", "structure": {"cell_A": [[4.723, 4.723, 0.0], [-9.446, 4.723, 0.0], [0.0, 0.0, 43.2]], "symbols": "Sr Te Sr Te Sr Te Sr Te Sr Te Sr Te Sr Te Sr Te Sr Te Sr Te Sr Te Sr Te Sr Te Sr Te Sr Te Sr Te Sr Te Sr Te Ir P Ir Ir P Ir Ir P Ir Ir P Ir Ir P Ir Ir P Ir Ir P Ir Ir P Ir Ir P Ir Ir P Ir Ir P Ir Ir P Ir Ir P Ir Ir P Ir Ir P Ir Ir P Ir Ir P Ir Ir P Ir Ir P Ir Ir P Ir", "substrate_atoms": 36, "positions_from_the_learned_potential_A": [[-2.36, 7.09, 6.64], [-4.72, 4.73, 6.51], [-4.72, 4.73, 9.85], [-2.36, 7.09, 9.89], [-2.36, 7.08, 13.2], [-4.72, 4.72, 13.2], [-4.72, 4.72, 16.54], [-2.36, 7.08, 16.54], [-2.35, 7.05, 19.82], [-4.74, 4.72, 19.86], [-4.57, 4.61, 23.2], [-2.38, 7.11, 23.05], [-7.08, 7.09, 6.64], [-9.44, 4.73, 6.51], [-9.44, 4.73, 9.85], [2.36, 2.37, 9.89], [2.36, 2.36, 13.2], [-9.45, 4.72, 13.2], [0.0, 0.0, 16.54], [2.36, 2.36, 16.54], [-7.07, 7.08, 19.92], [-4.71, 9.44, 19.87], [-9.35, 4.78, 23.21], [-7.0, 7.12, 23.6], [-2.36, 2.36, 6.64], [0.0, 4.73, 6.51], [0.01, 4.73, 9.85], [-2.36, 2.37, 9.89], [-2.36, 2.36, 13.2], [0.0, 4.72, 13.2], [0.0, 4.72, 16.54], [-2.36, 2.36, 16.54], [-2.37, 2.35, 19.82], [0.02, 4.69, 19.86], [-0.08, 4.84, 23.21], [-2.3, 2.31, 23.04], [0.03, 5.64, 36.69], [-4.38, 6.89, 36.05], [-2.16, 6.28, 35.15], [-4.33, 6.95, 33.62], [-2.11, 6.33, 32.81], [0.09, 5.7, 32.03], [-2.06, 6.38, 30.45], [0.14, 5.76, 29.64], [-4.24, 6.98, 28.83], [0.17, 5.78, 27.22], [-1.37, 4.23, 26.35], [-2.0, 6.42, 25.62], [-2.8, 8.47, 36.69], [2.23, 5.0, 36.05], [-5.0, 9.11, 35.15], [2.28, 5.06, 33.62], [-4.95, 9.16, 32.81], [-7.46, 3.82, 32.03], [-4.93, 9.18, 30.44], [-7.41, 3.83, 29.66], [2.32, 5.15, 28.84], [-7.29, 3.85, 27.31], [-4.16, 7.03, 26.43], [-4.87, 9.24, 26.07], [-3.75, 4.69, 36.69], [-8.16, 5.95, 36.05], [-5.94, 5.33, 35.15], [-8.11, 6.0, 33.62], [-5.89, 5.39, 32.81], [-3.68, 4.76, 32.03], [-5.85, 5.42, 30.43], [-3.63, 4.8, 29.64], [-8.08, 6.03, 28.9], [-3.6, 4.83, 27.23], [-5.16, 3.29, 26.34], [-5.84, 5.56, 25.76], [-0.91, 1.86, 36.69], [-5.33, 3.12, 36.05], [-3.11, 2.5, 35.15], [-5.27, 3.17, 33.62], [-3.06, 2.55, 32.81], [-0.85, 1.93, 32.03], [-3.01, 2.6, 30.45], [-0.84, 1.98, 29.66], [-5.16, 3.22, 28.84], [-0.81, 2.1, 27.31], [2.36, 5.23, 26.43], [-2.97, 2.67, 25.61], [-6.58, 7.53, 36.69], [-1.55, 4.06, 36.05], [0.67, 3.45, 35.15], [-1.49, 4.11, 33.62], [0.72, 3.5, 32.81], [-6.52, 7.59, 32.03], [0.75, 3.54, 30.43], [-6.49, 7.62, 29.69], [-1.45, 4.22, 28.85], [-6.46, 7.65, 27.42], [-8.02, 6.09, 26.58], [0.9, 3.54, 25.75]], "relaxed_positions_A": [[-2.36, 7.09, 6.64], [-4.72, 4.73, 6.51], [-4.72, 4.73, 9.85], [-2.36, 7.09, 9.89], [-2.36, 7.08, 13.2], [-4.72, 4.72, 13.2], [-4.72, 4.72, 16.54], [-2.36, 7.08, 16.54], [-2.36, 7.05, 19.82], [-4.75, 4.72, 19.85], [-4.61, 4.58, 23.18], [-2.4, 7.07, 23.06], [-7.08, 7.09, 6.64], [-9.44, 4.73, 6.51], [-9.44, 4.73, 9.85], [2.36, 2.37, 9.89], [2.36, 2.36, 13.2], [-9.45, 4.72, 13.2], [0.0, 0.0, 16.54], [2.36, 2.36, 16.54], [-7.08, 7.07, 19.91], [-4.72, 9.43, 19.87], [-9.38, 4.75, 23.21], [-7.04, 7.09, 23.59], [-2.36, 2.36, 6.64], [0.0, 4.73, 6.51], [0.01, 4.73, 9.85], [-2.36, 2.37, 9.89], [-2.36, 2.36, 13.2], [0.0, 4.72, 13.2], [0.0, 4.72, 16.54], [-2.36, 2.36, 16.54], [-2.38, 2.35, 19.82], [0.01, 4.68, 19.85], [-0.1, 4.8, 23.19], [-2.33, 2.29, 23.05], [0.05, 5.65, 36.74], [-4.37, 6.91, 36.1], [-2.14, 6.29, 35.2], [-4.31, 6.96, 33.67], [-2.1, 6.35, 32.86], [0.11, 5.72, 32.08], [-2.05, 6.39, 30.49], [0.15, 5.77, 29.69], [-4.21, 7.0, 28.87], [0.16, 5.79, 27.25], [-1.39, 4.23, 26.43], [-2.0, 6.4, 25.64], [-2.79, 8.49, 36.74], [2.25, 5.02, 36.1], [-4.98, 9.13, 35.2], [2.3, 5.07, 33.67], [-4.93, 9.18, 32.86], [-7.44, 3.83, 32.08], [-4.92, 9.19, 30.48], [-7.4, 3.85, 29.7], [2.33, 5.18, 28.87], [-7.28, 3.86, 27.33], [-4.17, 7.03, 26.5], [-4.86, 9.26, 26.08], [-3.73, 4.71, 36.74], [-8.14, 5.96, 36.1], [-5.92, 5.35, 35.2], [-8.09, 6.02, 33.67], [-5.87, 5.4, 32.86], [-3.67, 4.78, 32.08], [-5.84, 5.43, 30.47], [-3.62, 4.82, 29.69], [-8.08, 6.03, 28.92], [-3.6, 4.83, 27.26], [-5.16, 3.27, 26.43], [-5.82, 5.58, 25.79], [-0.9, 1.87, 36.74], [-5.31, 3.13, 36.1], [-3.09, 2.52, 35.2], [-5.25, 3.18, 33.67], [-3.04, 2.57, 32.86], [-0.83, 1.94, 32.08], [-2.99, 2.61, 30.49], [-0.82, 1.99, 29.7], [-5.15, 3.23, 28.88], [-0.8, 2.11, 27.33], [2.36, 5.22, 26.5], [-3.0, 2.67, 25.64], [-6.56, 7.54, 36.74], [-1.53, 4.08, 36.1], [0.69, 3.46, 35.2], [-1.48, 4.13, 33.67], [0.74, 3.51, 32.86], [-6.5, 7.61, 32.08], [0.77, 3.55, 30.47], [-6.49, 7.63, 29.74], [-1.43, 4.24, 28.88], [-6.45, 7.66, 27.46], [-8.0, 6.1, 26.61], [0.91, 3.56, 25.78]], "largest_force_eV_per_A": 0.02}, "run_times": ["structure search with the learned potential PET-MAD and D3 (96 atoms): 140 s on 16 vCPUs (AMD EPYC).", "r²SCAN+rVV10 potentials and edges of a bulk crystal in our DFT code (2 atoms): 7 s on 16 vCPUs (AMD EPYC).", "HSE06 band edges of a bulk crystal in our DFT code (2 atoms): 7 s on 16 vCPUs (AMD EPYC).", "r²SCAN+rVV10 relaxation of a slab in our DFT code, 3 runs (36 to 96 atoms): 43 to 215 s each on 16 vCPUs (AMD EPYC).", "r²SCAN+rVV10 single point of a slab in our DFT code, 3 runs (36 to 96 atoms): 61 to 237 s each on 16 vCPUs (AMD EPYC)."]}